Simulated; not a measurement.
{"formula": "LiLu2OsO6", "space_group": "P2_1/c", "property": "orbital make-up of the electronic states", "method": {"name": "r²SCAN, with Löwdin's projections of the states", "program": "our DFT code", "known_error": "In our tests on 61 crystals, our DFT code and VASP agreed within 0.05 eV on a centre and 1 point on a share nine times in ten, but another choice of orbitals often changes a share by 10 to 60% of itself, and typically moves a centre by 0.1 eV, or by 0.3 for an early metal's d and 0.7 for a metal's p."}, "notes": ["Our DFT code projects the states on free atoms' orbitals, made orthogonal by Löwdin's method, and our own script averages over energy, so counts and shares are approximate.", "A shell's centre is the mean energy of the middle 80% of its filled states, over all its element's atoms, and its marks are the means around their 10% and 90% points. Its count includes its share of the bonds, so a formally empty shell has one too.", "What a shell has below the lowest energy that is counted, as in the 2s bands of N, O and F, is left out, so its count can be short.", "Energies are from the valence-band top, and states are counted down to −12 eV. A shell may have gaps between its marks, so its centre is a mean and needn't be a level. Weight in a distant band can pull a mark far out, and the centre too.", "The shares of the highest filled and the lowest empty state are means over any states that are degenerate with them. Those within 0.3 eV can differ, since a flatter band nearby can outweigh that state.", "The rest of the states lies in shells that aren't named, such as most elements' outer s, or in no orbital, as between the atoms. Most metals' empty p shells aren't projected on, so their neighbours' counts and shares take in part of that weight.", "The d shell of Lu is wide enough to take in part of the neighbours' states, so its weight in the filled states can be too high.", "r²SCAN puts Lu's filled 4f levels too high, so their centre is too shallow.", "These states are calculated without spin–orbit coupling, which would split Lu 4f and Os 5d.", "The remaining notes are on the crystal's structure and ground state.", "With spin–orbit coupling a gap in r²SCAN is usually too narrow, so it needn't be nearer the real one than the gap without.", "The magnetic orders were compared without spin–orbit coupling, which is strong on Os, and can change which is lowest.", "r²SCAN can choose the wrong magnetic order, or give one to a crystal that really has none."], "caution": "The crystal's structure or ground state is in some doubt; see the notes after the results.", "structure": {"cell": {"a": 5.198, "b": 5.581, "c": 9.09, "beta": 123.21}, "sites": [["Li", "2a", 0, 0, 0], ["Lu", "4e", 0.2177, 0.0773, 0.7449], ["Os", "2d", 0.5, 0, 0.5], ["O", "4e", 0.135, 0.1845, 0.4416], ["O", "4e", 0.252, 0.7047, 0.4275], ["O", "4e", 0.3919, 0.0535, 0.2591]], "relaxed_in": "r²SCAN", "starting_structure": "a guess, made by putting other elements into another crystal's structure, and relaxing or resizing it with learned potentials"}, "values": {"filled_shells": {"Lu 5d": {"electrons_per_atom": 1.2, "centre_eV": -4.37, "lower_mark_eV": -6.5, "upper_mark_eV": -2.1}, "Lu 4f": {"electrons_per_atom": 14.0, "centre_eV": -3.3, "lower_mark_eV": -3.7, "upper_mark_eV": -2.8}, "Os 5d": {"electrons_per_atom": 5.3, "centre_eV": -4.59, "lower_mark_eV": -6.8, "upper_mark_eV": -0.3}, "O 2p": {"electrons_per_atom": 4.9, "centre_eV": -3.77, "lower_mark_eV": -6.3, "upper_mark_eV": -1.8}}, "shares_within_0.3_eV_of_the_valence_band_top_percent": {"O 2p": 49, "Os 5d": 45, "Lu 5d": 3, "Lu 4f": 1, "the rest": 2}, "shares_within_0.3_eV_of_the_conduction_band_bottom_percent": {"Os 5d": 63, "O 2p": 29, "Lu 5d": 4, "the rest": 3}, "shares_of_the_highest_filled_state_percent": {"O 2p": 53, "Os 5d": 42, "Lu 5d": 2, "Lu 4f": 1, "the rest": 2}, "shares_of_the_lowest_empty_state_percent": {"Os 5d": 66, "O 2p": 26, "Lu 5d": 5, "the rest": 3}}, "ground_state": {"method": "r²SCAN", "program": "our DFT code", "energy_above_hull_meV_per_atom": 0, "magnetic_order": "antiferromagnetic"}, "notes_on_the_results": {"notes": ["The remaining notes are on the crystal's structure and ground state.", "The ground state's band edges weren't searched for again with spin–orbit coupling, so its gap with that may be too wide.", "Without a U, the gap in r²SCAN of a compound with moments on an open d shell can be several times too narrow."]}, "run_times": {"this_property": ["Our DFT code, r²SCAN single point with density of states (40 atoms, 4×4×4 k-mesh, 8×8×8 k-mesh for the density of states, spin-polarised): 16 min on 16 vCPUs (Intel Xeon)."]}}